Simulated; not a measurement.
{"material": "P4mm BaTiO₃(100) on P4₂/nmc HfO₂(001)", "family": "junctions of semiconductors and insulators", "design": {"substrate": "HfO2 P4_2/nmc", "film": "BaTiO3", "fit": 1}, "method": "One abrupt interface between two stoichiometric slabs in vacuum, at 0 K, with the film strained to the substrate. The bulk runs that line the slabs up are on that build too, but HSE06's edges are from an earlier one, and keep the places that they have there against the middle of r²SCAN+rVV10's gap. Indices are on the axes of each space group's standard setting. Each crystal was relaxed beforehand in r²SCAN+rVV10 in VASP. The learned potential PET-MAD ranked its faces and endings, and with D3 chose the arrangement, and but for magnetic metals and some other magnets set the film's thinning and inner displacements and each slab's far face, which DFT at first holds as they are. On earlier builds of our DFT code (PAW, 480 eV, dipole correction), r²SCAN+rVV10 first relaxed up to 6 Å on each side of the interface, and the same atoms of each slab alone, for up to three pairs of endings. The reported pair is the one that then had the highest work of separation less the cost of its two cuts, which is the potential's less what the bare slabs gain in DFT. Our DFT code's own optimiser moved every atom of the film, in the joined cell and alone, and the substrate's outer layers in the joined cell. The bare substrate stayed as it was. Band edges are those of the unstrained bulk crystals in HSE06, plus any spin–orbit shift, lined up by the atoms' potentials in each slab's middle, and followed to the interface along any field there. The spin–orbit shifts of HfO₂ and BaTiO₃ are from r²SCAN in VASP.", "check_against_measurements": {"summary": "The valence offsets were compared with published measurements on 103 pairs, whatever face was measured, and the conduction offsets on 40, many of them derived from measured gaps. They were 0.91 and 0.93 eV off (root mean square). Half of the valence offsets were within 0.38 eV, but 19 missed by over 1 eV, and the worst by 3.9 eV. Sorted afterwards, those with a face that is said to be made neutral by a partly filled plane, or with a warning of a field, did no better than predicting no change, and those with a gap of over 6 eV were about 1.2 eV off. The work and the dipole are unchecked. About a fifth of the library was added after this comparison: most of its magnets, ordered alloys and semimetals, every crystal of over 24 atoms, and those with Pr, Nd or a noble gas.", "properties": {"valence offset": {"bar": "missed, with a mean error in a change of 0.92 eV, against a bar of 0.35 and 1.76 for predicting no change", "least_change_taken_as_resolved": "0.95 eV"}, "conduction offset": {"bar": "missed, with a mean error in a change of 0.70 eV, against a bar of 0.35 and 1.42 for predicting no change", "least_change_taken_as_resolved": "0.95 eV"}}}, "warnings": ["Nothing tests how far the two crystals would react in time, or whether this interface could be grown. Other faces, endings or oxygen contents can give very different values."], "caution": "Some of these results are doubtful; see the notes after them.", "substrate": {"formula": "HfO2", "space_group": "P4_2/nmc", "lattice_lengths_A": [3.564, 3.564, 5.152], "face": "(001)", "cells_in_the_ending": 1, "outer_planes_before_relaxing": "O, Hf at 1.0 Å, O at 2.1 Å, O at 2.6 Å", "on_the_relaxed_bare_face": "each element's outermost atom lies at a depth of 0.0 Å for O and 0.9 Å for Hf", "hse06_gap_eV": 6.3, "r2scan_rvv10_gap_without_spin_orbit_coupling_eV": 5.15, "spin_orbit_coupling_included": true, "bare_ionisation_energy_eV": 9.05, "bare_electron_affinity_eV": 2.75}, "film": {"formula": "BaTiO3", "space_group": "P4mm", "lattice_lengths_A": [3.976, 3.976, 4.038], "face": "(100)", "cells_in_the_ending": 1, "outer_planes_before_relaxing": "TiO₂, BaO at 2.0 Å", "on_the_relaxed_bare_face": "each element's outermost atom lies at a depth of 0.0 Å for O, 0.1 Å for Ti and 1.9 Å for Ba", "note": "The lattice lengths are the unstrained crystal's, and the bare levels the strained film's.", "hse06_gap_eV": 3.28, "r2scan_rvv10_gap_without_spin_orbit_coupling_eV": 2.21, "spin_orbit_coupling_included": true, "bare_ionisation_energy_eV": 7.37, "bare_electron_affinity_eV": 4.09}, "fit": "4 cells of BaTiO₃(100) on 5 of HfO₂(001), with [001] along [120], in 63.5 Å² and 205 atoms; the film is strained by +0.2% and −1.3% in the plane, and started at +1.6% along its normal", "values": {"valence_offset_eV": 1.06, "conduction_offset_eV": -1.96, "work_of_separation_J_per_m2": 1.61, "shortest_distance_across_A": 1.93, "interface_dipole_eV": -0.62, "alignment": "straddling (type I), with the lower conduction edge in BaTiO₃ and the higher valence edge in BaTiO₃"}, "standard_errors": {}, "definitions": {"valence_offset_eV": "The film's valence edge less the substrate's.", "conduction_offset_eV": "The film's conduction edge less the substrate's.", "work_of_separation_J_per_m2": "The energy to part the interface into two relaxed slabs, with the film still strained.", "shortest_distance_across_A": "The shortest distance between an atom of the substrate and one of the film.", "interface_dipole_eV": "How far joining raises the film's levels against the substrate's, from where a common vacuum level puts them."}, "search": ["the learned potential PET-MAD, with D3's dispersion, relaxed 48 placings of 2 pairs of endings, and has a work of separation of 1.54 J/m² for this one", "HfO₂ ends, before relaxing and in one cell of its face, in O, Hf at 1.0 Å, O at 2.1 Å, O at 2.6 Å", "BaTiO₃ ends, before relaxing and in one cell of its face, in TiO₂, BaO at 2.0 Å"], "other_endings": ["ranked 1.23 J/m² behind, while the films were nearly rigid, was the pair with BaTiO₃ ending in BaO, TiO₂ at 2.0 Å", "only the first pair of endings had its film freed, so the others' values aren't given"], "bonding": "shortest distance across 1.93 Å (Ti–O, the film's atom first); contacts within 1.17 times their covalent radii and 0.7 Å of both atoms' shortest: Ti–O 6.3 per nm² at 1.93–2.09 Å, O–Hf 4.7 per nm² at 1.99–2.17 Å", "structure": {"cell_A": [[3.564, 7.128, 0.0], [-7.128, 3.564, 0.0], [0.0, 0.0, 51.2]], "symbols": "O Hf O O Hf O O Hf O O Hf O O Hf O O Hf O O Hf O O Hf O O Hf O O Hf O O Hf O O Hf O O Hf O O Hf O O Hf O O Hf O O Hf O O Hf O O Hf O O Hf O O Hf O O Hf O O Hf O O Hf O O Hf O O Hf O O Hf O O Hf O O Hf O O Hf O O Hf O O Hf O O Hf O O Hf O O Hf O Ba O Ti O O Ba O Ti O O Ba O Ti O O Ba O Ti O O Ba O Ti O O Ba O Ti O O Ba O Ti O O Ba O Ti O O Ba O Ti O O Ba O Ti O O Ba O Ti O O Ba O Ti O O Ba O Ti O O Ba O Ti O O Ba O Ti O O Ba O Ti O O Ba O Ti O O Ba O Ti O O Ba O Ti O O Ba O Ti O O", "substrate_atoms": 105, "positions_from_the_learned_potential_A": [[-1.81, 3.57, 6.88], [-1.8, 5.35, 7.82], [-3.59, 5.36, 8.75], [-1.8, 3.57, 9.48], [-3.59, 3.56, 10.46], [-3.57, 5.35, 11.46], [-1.78, 3.56, 12.05], [-1.78, 5.35, 13.07], [-3.56, 5.35, 14.11], [-1.78, 3.56, 14.61], [-3.56, 3.56, 15.64], [-3.56, 5.35, 16.68], [-1.78, 3.56, 17.18], [-1.78, 5.35, 18.22], [-3.57, 5.34, 19.3], [-1.8, 3.57, 19.7], [-3.51, 3.48, 20.8], [-3.86, 5.09, 21.98], [-1.74, 3.46, 22.23], [-1.74, 5.1, 23.65], [-2.73, 3.51, 24.49], [-1.81, 7.14, 6.88], [-1.8, 8.92, 7.82], [-3.59, 8.92, 8.75], [-1.8, 7.14, 9.48], [-3.59, 7.13, 10.46], [-3.57, 8.91, 11.46], [-1.78, 7.13, 12.05], [-1.78, 8.91, 13.07], [-3.56, 8.91, 14.11], [-1.78, 7.13, 14.61], [-3.56, 7.13, 15.64], [-3.56, 8.91, 16.68], [-1.78, 7.13, 17.18], [-1.78, 8.91, 18.22], [-3.55, 9.02, 19.2], [-1.86, 7.13, 19.98], [-3.64, 6.89, 21.0], [-3.79, 8.76, 21.82], [-2.38, 6.92, 22.93], [-2.21, 8.69, 23.85], [-4.13, 9.25, 24.44], [-5.37, 3.57, 6.88], [-5.37, 5.35, 7.82], [-0.02, 1.79, 8.75], [-5.37, 3.57, 9.48], [3.54, 7.13, 10.46], [-0.0, 1.78, 11.46], [-5.34, 3.56, 12.05], [-5.35, 5.35, 13.07], [0.0, 1.78, 14.11], [-5.35, 3.56, 14.61], [0.0, 0.0, 15.64], [0.0, 1.78, 16.68], [-5.35, 3.56, 17.18], [-5.35, 5.35, 18.22], [0.01, 1.92, 19.18], [-5.34, 3.55, 19.87], [-3.57, 10.5, 20.85], [0.06, 1.65, 21.67], [-5.68, 3.28, 22.8], [-5.69, 5.19, 23.34], [-0.33, 1.81, 24.31], [1.76, 3.57, 6.88], [1.76, 5.35, 7.82], [-0.02, 5.36, 8.75], [1.76, 3.57, 9.48], [-0.02, 3.56, 10.46], [-0.0, 5.35, 11.46], [-5.34, 7.13, 12.05], [1.78, 5.35, 13.07], [-0.0, 5.35, 14.11], [1.78, 3.56, 14.61], [0.0, 3.56, 15.64], [-0.0, 5.35, 16.68], [1.78, 3.56, 17.18], [1.78, 5.35, 18.22], [-0.01, 5.42, 19.23], [-5.32, 7.18, 19.82], [-0.04, 3.47, 20.78], [-0.2, 5.4, 21.78], [1.61, 3.46, 22.4], [1.53, 5.32, 23.15], [0.05, 4.92, 24.34], [1.76, 7.14, 6.88], [-1.8, 1.79, 7.82], [-0.02, 8.92, 8.75], [1.76, 7.14, 9.48], [-0.02, 7.13, 10.46], [-0.0, 8.91, 11.46], [1.78, 7.13, 12.05], [-1.78, 1.78, 13.07], [-3.56, 1.78, 14.11], [1.78, 7.13, 14.61], [0.0, 7.13, 15.64], [-3.56, 1.78, 16.68], [1.78, 7.13, 17.18], [-1.78, 1.78, 18.22], [-0.01, 8.86, 19.25], [1.82, 7.17, 19.75], [0.06, 7.15, 20.75], [-0.15, 8.89, 21.83], [1.65, 7.16, 22.33], [-2.14, 1.82, 23.44], [-0.26, 8.12, 24.37], [-3.45, 6.66, 44.29], [2.81, 5.78, 44.32], [2.78, 5.76, 42.45], [0.14, 0.44, 42.41], [-2.54, 8.45, 42.41], [-3.46, 6.66, 40.36], [2.81, 5.78, 40.35], [2.71, 5.74, 38.44], [0.18, 0.47, 38.35], [-2.49, 8.46, 38.35], [-3.46, 6.65, 36.37], [2.83, 5.79, 36.29], [2.71, 5.74, 34.4], [0.18, 0.47, 34.31], [-2.49, 8.46, 34.31], [-3.46, 6.65, 32.33], [2.83, 5.79, 32.25], [2.72, 5.71, 30.33], [0.19, 0.47, 30.33], [-2.49, 8.44, 30.3], [-3.44, 6.7, 28.15], [2.88, 5.77, 28.35], [2.63, 5.74, 26.35], [0.17, 0.4, 26.52], [-2.32, 8.44, 25.94], [-5.23, 3.1, 44.29], [1.03, 2.21, 44.32], [1.0, 2.19, 42.45], [1.92, 4.01, 42.41], [-4.32, 4.88, 42.41], [-5.24, 3.09, 40.36], [1.03, 2.22, 40.35], [0.93, 2.17, 38.44], [1.96, 4.04, 38.35], [-4.27, 4.89, 38.35], [-5.24, 3.09, 36.37], [1.04, 2.23, 36.29], [0.93, 2.17, 34.4], [1.96, 4.04, 34.31], [-4.27, 4.89, 34.31], [-5.24, 3.09, 32.33], [1.04, 2.23, 32.25], [0.96, 2.18, 30.33], [1.96, 4.01, 30.29], [-4.28, 4.9, 30.32], [-5.27, 3.08, 28.36], [-5.98, 5.72, 28.23], [0.76, 2.06, 26.3], [1.93, 4.12, 26.46], [-4.93, 5.3, 25.18], [0.12, 4.88, 44.29], [-0.76, 7.56, 44.32], [-0.79, 7.54, 42.45], [-3.43, 2.22, 42.41], [1.03, 6.66, 42.41], [0.1, 4.87, 40.36], [-0.75, 7.57, 40.35], [-0.85, 7.52, 38.44], [-3.38, 2.26, 38.35], [1.07, 6.67, 38.35], [0.1, 4.87, 36.37], [-0.74, 7.57, 36.29], [-0.85, 7.52, 34.4], [-3.38, 2.26, 34.31], [1.07, 6.67, 34.31], [0.1, 4.87, 32.33], [-0.74, 7.57, 32.25], [-0.87, 7.5, 30.34], [-3.39, 2.26, 30.26], [1.06, 6.66, 30.3], [0.14, 4.89, 28.31], [-0.83, 7.47, 28.22], [-0.55, 7.79, 26.32], [-3.42, 2.27, 26.67], [1.06, 6.72, 26.38], [-1.66, 1.31, 44.29], [-2.54, 4.0, 44.32], [-2.57, 3.97, 42.45], [-1.65, 5.79, 42.41], [-0.75, 3.1, 42.41], [-1.68, 1.31, 40.36], [-2.53, 4.0, 40.35], [-2.63, 3.95, 38.44], [-1.6, 5.82, 38.35], [-0.71, 3.11, 38.35], [-1.68, 1.31, 36.37], [-2.52, 4.01, 36.29], [-2.63, 3.95, 34.4], [-1.6, 5.82, 34.31], [-0.71, 3.11, 34.31], [-1.68, 1.31, 32.33], [-2.52, 4.01, 32.25], [-2.65, 4.0, 30.34], [-1.61, 5.81, 30.33], [-0.7, 3.11, 30.24], [-1.64, 1.28, 28.42], [-2.61, 4.2, 28.25], [-2.37, 3.9, 26.37], [-2.0, 5.62, 25.77], [-0.78, 3.14, 26.56]], "relaxed_positions_A": [[-1.81, 3.57, 6.88], [-1.8, 5.35, 7.82], [-3.59, 5.36, 8.75], [-1.8, 3.57, 9.48], [-3.59, 3.56, 10.46], [-3.57, 5.35, 11.46], [-1.78, 3.56, 12.05], [-1.78, 5.35, 13.07], [-3.56, 5.35, 14.11], [-1.78, 3.56, 14.61], [-3.56, 3.56, 15.64], [-3.56, 5.35, 16.68], [-1.78, 3.56, 17.18], [-1.78, 5.35, 18.22], [-3.57, 5.34, 19.31], [-1.8, 3.57, 19.69], [-3.51, 3.48, 20.78], [-3.87, 5.09, 21.97], [-1.74, 3.46, 22.21], [-1.74, 5.1, 23.64], [-2.74, 3.52, 24.47], [-1.81, 7.14, 6.88], [-1.8, 8.92, 7.82], [-3.59, 8.92, 8.75], [-1.8, 7.14, 9.48], [-3.59, 7.13, 10.46], [-3.57, 8.91, 11.46], [-1.78, 7.13, 12.05], [-1.78, 8.91, 13.07], [-3.56, 8.91, 14.11], [-1.78, 7.13, 14.61], [-3.56, 7.13, 15.64], [-3.56, 8.91, 16.68], [-1.78, 7.13, 17.18], [-1.78, 8.91, 18.22], [-3.56, 9.01, 19.2], [-1.86, 7.15, 19.97], [-3.64, 6.9, 20.98], [-3.79, 8.76, 21.83], [-2.39, 6.92, 22.9], [-2.25, 8.68, 23.83], [-4.16, 9.26, 24.43], [-5.37, 3.57, 6.88], [-5.37, 5.35, 7.82], [-0.02, 1.79, 8.75], [-5.37, 3.57, 9.48], [3.54, 7.13, 10.46], [-0.0, 1.78, 11.46], [-5.34, 3.56, 12.05], [-5.35, 5.35, 13.07], [0.0, 1.78, 14.11], [-5.35, 3.56, 14.61], [0.0, 0.0, 15.64], [0.0, 1.78, 16.68], [-5.35, 3.56, 17.18], [-5.35, 5.35, 18.22], [0.01, 1.9, 19.19], [-5.34, 3.55, 19.87], [-3.57, 10.5, 20.84], [0.05, 1.65, 21.67], [-5.69, 3.27, 22.79], [-5.68, 5.19, 23.28], [-0.32, 1.84, 24.32], [1.76, 3.57, 6.88], [1.76, 5.35, 7.82], [-0.02, 5.36, 8.75], [1.76, 3.57, 9.48], [-0.02, 3.56, 10.46], [-0.0, 5.35, 11.46], [-5.34, 7.13, 12.05], [1.78, 5.35, 13.07], [0.0, 5.35, 14.11], [1.78, 3.56, 14.61], [0.0, 3.56, 15.64], [0.0, 5.35, 16.68], [1.78, 3.56, 17.18], [1.78, 5.35, 18.22], [-0.01, 5.42, 19.23], [-5.32, 7.18, 19.8], [-0.04, 3.47, 20.77], [-0.2, 5.4, 21.77], [1.61, 3.46, 22.37], [1.51, 5.32, 23.13], [0.06, 4.89, 24.32], [1.76, 7.14, 6.88], [-1.8, 1.79, 7.82], [-0.02, 8.92, 8.75], [1.76, 7.14, 9.48], [-0.02, 7.13, 10.46], [-0.0, 8.91, 11.46], [1.78, 7.13, 12.05], [-1.78, 1.78, 13.07], [-3.56, 1.78, 14.11], [1.78, 7.13, 14.61], [0.0, 7.13, 15.64], [-3.56, 1.78, 16.68], [1.78, 7.13, 17.18], [-1.78, 1.78, 18.22], [-0.01, 8.87, 19.25], [1.82, 7.17, 19.75], [0.05, 7.16, 20.75], [-0.15, 8.9, 21.83], [1.65, 7.17, 22.32], [-2.17, 1.83, 23.42], [-0.3, 8.13, 24.35], [-3.52, 6.69, 44.19], [2.77, 5.8, 44.23], [2.73, 5.78, 42.31], [0.1, 0.46, 42.32], [-2.57, 8.46, 42.32], [-3.51, 6.68, 40.27], [2.78, 5.8, 40.31], [2.68, 5.77, 38.26], [0.12, 0.48, 38.31], [-2.54, 8.46, 38.29], [-3.51, 6.68, 36.29], [2.78, 5.8, 36.32], [2.68, 5.77, 34.25], [0.12, 0.48, 34.3], [-2.53, 8.46, 34.29], [-3.51, 6.67, 32.3], [2.79, 5.79, 32.32], [2.7, 5.74, 30.27], [0.13, 0.49, 30.33], [-2.54, 8.46, 30.29], [-3.47, 6.71, 28.15], [2.84, 5.78, 28.36], [2.58, 5.73, 26.32], [0.14, 0.42, 26.53], [-2.36, 8.44, 25.93], [-5.3, 3.13, 44.19], [0.99, 2.23, 44.24], [0.94, 2.22, 42.3], [1.88, 4.03, 42.32], [-4.34, 4.89, 42.32], [-5.29, 3.12, 40.27], [1.0, 2.24, 40.32], [0.9, 2.21, 38.24], [1.9, 4.04, 38.3], [-4.32, 4.9, 38.29], [-5.29, 3.12, 36.29], [1.0, 2.24, 36.34], [0.9, 2.2, 34.22], [1.9, 4.05, 34.31], [-4.32, 4.9, 34.29], [-5.28, 3.12, 32.3], [1.0, 2.25, 32.34], [0.93, 2.21, 30.18], [1.91, 4.03, 30.3], [-4.33, 4.92, 30.31], [-5.29, 3.1, 28.34], [-6.06, 5.75, 28.3], [0.66, 2.06, 26.15], [1.89, 4.12, 26.46], [-4.96, 5.31, 25.13], [0.09, 4.88, 44.19], [-0.79, 7.58, 44.24], [-0.83, 7.56, 42.37], [-3.46, 2.24, 42.32], [0.99, 6.69, 42.32], [0.07, 4.89, 40.26], [-0.79, 7.58, 40.25], [-0.88, 7.55, 38.34], [-3.44, 2.26, 38.28], [1.02, 6.68, 38.29], [0.06, 4.89, 36.28], [-0.78, 7.58, 36.25], [-0.89, 7.55, 34.34], [-3.44, 2.26, 34.27], [1.03, 6.68, 34.28], [0.06, 4.89, 32.28], [-0.77, 7.59, 32.24], [-0.9, 7.53, 30.34], [-3.44, 2.28, 30.24], [1.02, 6.67, 30.29], [0.08, 4.92, 28.29], [-0.86, 7.49, 28.21], [-0.6, 7.8, 26.3], [-3.48, 2.29, 26.64], [1.03, 6.73, 26.37], [-1.69, 1.32, 44.19], [-2.57, 4.01, 44.24], [-2.63, 4.0, 42.37], [-1.68, 5.8, 42.32], [-0.79, 3.12, 42.32], [-1.71, 1.33, 40.26], [-2.57, 4.02, 40.26], [-2.67, 3.98, 38.34], [-1.66, 5.82, 38.28], [-0.76, 3.12, 38.29], [-1.72, 1.33, 36.28], [-2.56, 4.02, 36.25], [-2.67, 3.98, 34.35], [-1.66, 5.83, 34.27], [-0.76, 3.12, 34.29], [-1.71, 1.34, 32.27], [-2.56, 4.01, 32.24], [-2.68, 4.02, 30.34], [-1.67, 5.83, 30.31], [-0.75, 3.13, 30.23], [-1.7, 1.3, 28.4], [-2.67, 4.22, 28.22], [-2.43, 3.92, 26.35], [-2.03, 5.63, 25.73], [-0.84, 3.16, 26.56]], "largest_force_eV_per_A": 0.027}, "notes_on_the_results": {"warnings": ["Alone, the slab of BaTiO₃ carries a field, by which its bare levels were moved 0.12 eV.", "The joined cell has rearranged, moving an atom of O in HfO₂ by 2.0 Å and an atom of O in BaTiO₃ by 1.3 Å, and another search could end elsewhere.", "The crystals have begun to react or mix, and the values include that. These atoms have lost at least half of their shortest bonds to their own crystal, and are bonded to the other: 2 O of BaTiO₃ (from Ti to Hf).", "The film is thin, and has vacuum above it, so one under an electrode could keep more polarisation. Where the cell is wide enough, it may have lost its field by splitting into columns that are polarised in opposite directions, in a pattern that depends on the cell and can differ between the joined cell and the film alone. The comparison with measurements had nearly rigid films, and doesn't test a freed one.", "The pairs of endings were ranked with nearly rigid films, and another could come first if its film were freed too. The standard errors don't allow for that, or for a tie."]}, "run_times": ["structure search with the learned potential PET-MAD and D3 (205 atoms): 719 s on 16 vCPUs (AMD EPYC).", "r²SCAN+rVV10 potentials and edges of a bulk crystal in our DFT code, 2 runs (5 to 6 atoms): 4 to 7 s each on 16 vCPUs (AMD EPYC, Intel Xeon).", "HSE06 band edges of a bulk crystal in our DFT code, 2 runs (5 to 6 atoms): 7 to 14 s each on 16 vCPUs (AMD EPYC, Intel Xeon).", "r²SCAN+rVV10 relaxation of a slab in our DFT code, 3 runs (100 to 205 atoms): 221 to 4,080 s each on 16 vCPUs (AMD EPYC).", "r²SCAN+rVV10 single point of a slab in our DFT code, 2 runs (100 to 205 atoms): 517 to 10,694 s each on 16 vCPUs (AMD EPYC, Intel Xeon).", "r²SCAN+rVV10 relaxation of a slab in our DFT code, 3 runs (100 to 205 atoms): 42 to 1,316 s each on 16 vCPUs (AMD EPYC, Intel Xeon).", "r²SCAN+rVV10 single point of a slab in our DFT code, 3 runs (100 to 205 atoms): 107 to 718 s each on 16 vCPUs (AMD EPYC, Intel Xeon).", "r²SCAN+rVV10 single point of a slab in our DFT code, 2 runs (205 atoms): 271 to 293 s each on 32 vCPUs (AMD EPYC, Intel Xeon).", "r²SCAN+rVV10 single point of a slab in our DFT code, 3 runs (100 to 105 atoms): 66 to 103 s each on 16 vCPUs (AMD EPYC, Intel Xeon).", "potentials and band edges of a bulk crystal in our DFT code, in r²SCAN+rVV10, 2 runs (5 to 6 atoms): 6 to 9 s each on 16 vCPUs (AMD EPYC).", "r²SCAN+rVV10 relaxation of a slab in our DFT code, by its own optimiser, 2 runs (100 to 205 atoms): 124 to 1,659 s each on 32 vCPUs (Intel Xeon).", "HSE06 band edges of HfO₂, at listed points and over the zone, in our DFT code (6 atoms): 7 s on 16 vCPUs (AMD EPYC).", "HSE06 band edges of BaTiO₃, at listed points and over the zone, in our DFT code (5 atoms): 11 s on 16 vCPUs (AMD EPYC)."]}